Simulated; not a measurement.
{"series": "Selective deposition: Ru(C₆H₆)(chd) [(benzene)(1,3-cyclohexadiene)ruthenium] on a layer of each inhibitor on bare Ru(0001)", "what_changes": "the inhibitor", "about": "These values are gathered from the members' own records, and the series may have further members that aren't given here. A pair of members is compared in the methods that have both. The methods disagree on it if two put it in opposite orders, each by more than any stated margin, and it's otherwise too close to tell if one is within that margin. Signs are counted likewise. A percentage is null where the mean size is within the margin. Agreement between methods doesn't show that they're right.", "quantities": [{"quantity": "the whole precursor's adsorption energy on the full layer, in eV", "methods_and_checks": ["Plane-wave PAW DFT on slabs in the DFT code. Learned potentials proposed the structures, r²SCAN+rVV10 converged them, and any other method is a single point on those. Energies have no zero-point terms. Each member has the fastest of its searched reactions, by transition-state theory at 250 °C and 10 Pa, so the sort can change along the series. A product can fall back until its by-product leaves, or until a further step uses it up, which is assumed to take a second. An H atom that splits off an arriving molecule on a metal is assumed not to return. The layer is one packing in a small periodic cell, on an ideal slab, and a missing molecule repeats in every cell. A real layer has a range of gaps, and boundaries and dirt, and can spread aside to make room. A co-reactant can also change it, as by hydrolysing a silane's remaining ligands. So these numbers don't say whether a real film grows. No barrier in a layer has been checked against a measurement. Forty cases on layers were searched again, from another seed and with twice the effort. In r²SCAN+rVV10, 76 bound states moved by 0.06 eV on average (5% of the binding), and three were lower by 0.2 to 0.9 eV. 126 reactions' tops moved by 0.15 eV (13% of their mean distance from the gas's level): 12 were lower by 0.2 to 1.3 eV, and 14 higher by 0.2 to 1.0. So the fastest rate at 250 °C moved over a hundredfold on 17 of 75 faces. Both searches share their potentials and their rules for sites, and can miss the same path. These are calculated steps on ideal slabs, and no forecast of whether or where a film grows, even where the methods agree. A rule that we built on such steps called 22 of 50 published cases of selective deposition rightly (44%), where always saying “no selectivity” gets 25."], "members": [{"member": "AcOH [acetic acid]", "r²SCAN+rVV10": -0.43, "rev-vdW-DF2": -0.35, "optB88-vdW": -0.53}, {"member": "SiMe₂(NMe₂)₂ [bis(dimethylamino)dimethylsilane]", "r²SCAN+rVV10": -0.78, "rev-vdW-DF2": -0.65, "optB88-vdW": -0.9}, {"member": "SiMe₃(NMe₂) [(dimethylamino)trimethylsilane]", "r²SCAN+rVV10": -0.64, "rev-vdW-DF2": -0.54, "optB88-vdW": -0.78}]}, {"quantity": "the energy of the fastest reaction's top on the full layer, from the reactants, in eV"}, {"quantity": "the whole precursor's adsorption energy on the layer with one molecule missing, in eV", "methods_and_checks": ["Plane-wave PAW DFT on slabs in the DFT code. Learned potentials proposed the structures, r²SCAN+rVV10 converged them, and any other method is a single point on those. Energies have no zero-point terms. Each member has the fastest of its searched reactions, by transition-state theory at 250 °C and 10 Pa, so the sort can change along the series. A product can fall back until its by-product leaves, or until a further step uses it up, which is assumed to take a second. An H atom that splits off an arriving molecule on a metal is assumed not to return. The layer is one packing in a small periodic cell, on an ideal slab, and a missing molecule repeats in every cell. A real layer has a range of gaps, and boundaries and dirt, and can spread aside to make room. A co-reactant can also change it, as by hydrolysing a silane's remaining ligands. So these numbers don't say whether a real film grows. No barrier in a layer has been checked against a measurement. Forty cases on layers were searched again, from another seed and with twice the effort. In r²SCAN+rVV10, 76 bound states moved by 0.06 eV on average (5% of the binding), and three were lower by 0.2 to 0.9 eV. 126 reactions' tops moved by 0.15 eV (13% of their mean distance from the gas's level): 12 were lower by 0.2 to 1.3 eV, and 14 higher by 0.2 to 1.0. So the fastest rate at 250 °C moved over a hundredfold on 17 of 75 faces. Both searches share their potentials and their rules for sites, and can miss the same path. These are calculated steps on ideal slabs, and no forecast of whether or where a film grows, even where the methods agree. A rule that we built on such steps called 22 of 50 published cases of selective deposition rightly (44%), where always saying “no selectivity” gets 25."], "members": [{"member": "AcOH [acetic acid]", "r²SCAN+rVV10": -0.54, "rev-vdW-DF2": -0.45, "optB88-vdW": -0.67}, {"member": "SiMe₂(NMe₂)₂ [bis(dimethylamino)dimethylsilane]", "r²SCAN+rVV10": -2.06, "rev-vdW-DF2": -1.63, "optB88-vdW": -1.68}, {"member": "SiMe₃(NMe₂) [(dimethylamino)trimethylsilane]", "r²SCAN+rVV10": -1.98, "rev-vdW-DF2": -1.58, "optB88-vdW": -1.75}]}, {"quantity": "the energy of the fastest reaction's top on the layer with one molecule missing, from the reactants, in eV"}]}